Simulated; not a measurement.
{"formula": "Fr2US3", "space_group": "C2/m", "property": "a calculation that gave no result", "of": {"calculation": "harmonic phonons", "settings": {"functional": "r2SCAN", "listed": true}}, "method": {"name": "harmonic phonons, for the crystal as relaxed in r²SCAN+rVV10", "program": "dft"}, "notes": ["The remaining notes are on the crystal's structure and ground state.", "Nearly all the compounds of Fr from which the hull is built are copies of like elements' compounds, so a missing competing phase is likelier than usual.", "A partly filled 5f shell has several states in r²SCAN, and a calculation can end in one that is up to 0.1 eV per atom above the lowest, with another gap and another ranking of the magnetic orders.", "The ground state's moments on uranium are the spins alone, without the orbital moments that spin–orbit coupling brings. The real moments on uranium, and their order, may be quite different, or they may vanish.", "r²SCAN+rVV10 can choose the wrong magnetic order, or give one to a crystal that really has none."], "caution": "The crystal's structure or ground state is in some doubt; see the notes after the results.", "structure": {"cell": {"a": 7.574, "b": 12.998, "c": 8.617, "beta": 107.17}, "sites": [["Fr", "2a", 0, 0, 0], ["Fr", "2d", 0, 0.5, 0.5], ["Fr", "4g", 0, 0.3514, 0], ["U", "4h", 0, 0.168, 0.5], ["S", "4i", 0.1587, 0, 0.6813], ["S", "8j", 0.236, 0.2035, 0.3092]], "relaxed_in": "r²SCAN+rVV10", "starting_structure": "a guess, made by putting other elements into another crystal's structure, with its cell estimated from like compounds, by learned potentials and a fit to DFT's volumes"}, "ground_state": {"method": "r²SCAN+rVV10", "program": "dft", "energy_above_hull_meV_per_atom": 0, "magnetic_order": "ferromagnetic", "kind_of_order_is_decided_in_this_method": false}, "notes_on_the_results": {"notes": ["It was stopped before it finished.", "The remaining notes are on the crystal's structure and ground state.", "The magnetic order is undecided, since the states that were compared may fill their orbitals differently.", "r²SCAN puts the filled 5f levels of uranium too high and the empty ones too low, so the real gap may be much wider than r²SCAN's. Spin–orbit coupling, which is left out, splits the 5f bands of uranium, and may change the band gap markedly."]}, "run_times": {"this_calculation": ["r²SCAN+rVV10 single point, 27 runs (spin-polarised): from 19 min to 77 min (both of those: 12 atoms, 192 k-points) on 16 vCPUs (Intel Xeon), summing to 28 h.", "r²SCAN+rVV10 single point, with its SCF unconverged, 60 runs (24 atoms, 96 k-points, spin-polarised): 54 min to 1.8 h each on 16 vCPUs (Intel Xeon), summing to 77 h.", "PBEsol+U single point, 4 runs (12 atoms, spin-polarised): from 13 s (16 k-points, light settings) to 85 s (3×3×3 k-mesh) on 4 vCPUs (Intel Xeon), summing to 2.5 min.", "PBEsol+U single point, 2 runs (12 atoms, spin-polarised): 30 s (100 k-points) and 73 s (3×3×3 k-mesh) on 16 vCPUs (Intel Xeon).", "PBEsol+U search for the lowest filling of the orbitals, 2 runs (12 atoms, 8 k-points, spin-polarised, light settings): 11 s to 3.7 min each on 4 vCPUs (Intel Xeon).", "PBEsol+U relaxation (12 atoms, 3×3×3 k-mesh, spin-polarised, 5 steps): 53 s on 16 vCPUs (Intel Xeon).", "PBEsol+U single point with band energies, 3 runs (12 atoms, 100 k-points, spin-polarised): from 28 s (bands at 17 k-points) to 80 s (bands at 78 k-points) on 16 vCPUs (Intel Xeon), summing to 2.4 min.", "PBEsol+U DFPT permittivity and Born charges with their ground state (12 atoms, 45 k-points, 96-point k-mesh for the field's response in a reduced basis, spin-polarised): 6.4 min on 16 vCPUs (Intel Xeon).", "Together these used 1676 vCPU-hours."]}}